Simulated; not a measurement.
{"formula": "K6O(SO4)2", "space_group": "Fm-3m", "property": "Bader charges", "method": {"name": "r²SCAN, with Bader's analysis of the density", "program": "our DFT code", "known_error": "In our tests on over 100 crystals, our DFT code's and VASP's mean charges of an element differed by 0.01 e in the median, and by about 0.3 e at most, in perchlorates, where our DFT code's match a calculation with all the electrons."}, "notes": ["A Bader charge is not an oxidation state: in a salt it's usually smaller, and in an alloy it also counts how the atoms share the space.", "Our own script averages the atoms' charges, and gives any maximum of the density on a bond between two like atoms of a non-metal or metalloid to those atoms.", "The remaining notes are on the crystal's structure and ground state.", "The gap in r²SCAN is typically 20 to 30% too narrow, by our tests."], "values": {"mean_charges_e": {"K": 0.85, "S": 4.05, "O": -1.46}, "mean_basin_volumes_Å3": {"K": 21.2, "S": 3.7, "O": 18.8}}, "structure": {"cell": {"a": 10.749}, "sites": [["K", "24e", 0.2386, 0, 0], ["S", "8c", 0.25, 0.25, 0.25], ["O", "4a", 0, 0, 0], ["O", "32f", 0.3298, 0.3298, 0.3298]], "relaxed_in": "r²SCAN", "starting_structure": "a guess, made by putting other elements into another crystal's structure, and relaxing or resizing it with learned potentials"}, "ground_state": {"method": "r²SCAN", "program": "our DFT code", "energy_above_hull_meV_per_atom": 22, "magnetic_order": "none"}, "notes_on_the_results": {"notes": ["The basins leave out 2% of the cell, where the density is under 0.001 electrons per bohr³."]}, "run_times": {"this_property": ["Our DFT code, r²SCAN single point with Bader charges (17 atoms, 5×5×5 k-mesh): 25 s on 4 vCPUs (Intel Xeon)."]}}